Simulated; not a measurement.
{"property": "local vibrational modes of a defect", "host": "polar orthorhombic HfO₂", "formula": "HfO2", "defect": "N on a site of O paired with Zr on a site of Hf", "symbol": "N_O–Zr_Hf", "charge": "+1", "space_group_of_the_host": "Pca2_1", "series": ["Local modes of N on a site of O paired with another defect, in polar orthorhombic HfO₂", "Local modes of N_O–Zr_Hf in polar orthorhombic HfO₂, by charge", "Local modes of N_O–Zr_Hf(+1) across hosts"], "method": "Every value is calculated by DFT, and not measured, in the plane-wave PAW program VASP 6.6.1, and is in the meta-GGA r²SCAN unless it's under another method's name. The cell has 96 sites, on the lattice of r²SCAN in our DFT code, with one mean-value k-point, a cutoff of 500 eV and the PAW files Hf_sv_GW, N_GW_new, O_GW_new and Zr_sv_GW. Its charge has a uniform background, and its forces no correction for that. Each run began with a rough one in PBEsol, from neutral atoms, whose mismatch in charge can set off a BRMIX warning there. The form and spin that it starts from were the lowest at this charge in HSE06, in a search of many sites, shapes and spins in our DFT code, on an earlier build, in which this charge is stable for some Fermi levels. That leaves out states whose carrier spreads into the host's bands. Such a search misses a lower form in about 4% of cases. r²SCAN relaxed that start, and moved the light atom (N#1) by ±0.02 Å along three axes. The other force constants began as the perfect supercell's in r²SCAN, with guessed springs for new bonds. Those that a local mode needs were then calculated, by further moves along it, until at least 95% of it lay along calculated moves. That analysis is by our own code. To compare methods, the screened hybrid HSE06 and the GGAs PBEsol and RPBE were each set to relax the defect in that cell, and to move it there along the highest of those modes, up to three (only the highest of a degenerate set), allowing for a small change in their shape. All keep that one lattice. Each method's own would change its values. There is no dispersion term, spin–orbit coupling, temperature or zero-point expansion of the lattice.", "lab_check": "For modes of heavier atoms, r²SCAN passed a check against 45 measured lines in semiconductors, with none in an oxide. It found no mode for one. Its harmonic values of the rest were 2.0% off on average and 9% at worst, and its changes between defects in one host were 8% off, with the right sign in 269 of the 270 that were over 3%. HSE06 was about 2% off, and PBEsol and RPBE 3 to 4% too low. Over both H and heavier atoms, 45 isotope shifts were 4.6% off. Most of the measured lines were read in abstracts, reviews and tables, and no mode in a gap of the host's bands was among them.", "known_error": "In 95 defects in oxides, nitrides and other crystals with wide gaps, a cell of about twice this size changed local modes by 0.5% on average and 2.6% at most, but for one that relaxed otherwise. A 2×2×2 k-mesh changed those of about 120 defects by 0.2% on average and 3% at most. Harder PAW files at 950 eV changed 115 defects' modes by 0.5% on average and 7% at most. Moving every atom changed three defects' by at most 0.2%. A mode near a band's edge can count as local in one cell and not in another, and one can be missed if it's weakly localised, above all in a gap, or if it lies mostly on a displaced neighbour. Under 1,000 cm⁻¹ HSE06's values, which come from its forces, are now and then rough. ", "definitions": "A local mode here lies outside the perfect crystal's phonon bands (over 1% above their top, or in a gap and 2.5% clear of them), and has at least 30% of its kinetic energy on the light atoms and their neighbours. The defect's other atoms may have modes of their own, which are given apart, and only where they were calculated and lie over 2% above the bands. The point group is that of the atoms within about 3 Å of the defect, to 0.05 Å. Modes that it makes degenerate are given as one, at their mean, since the cell's shape and its k-points can split them, and can lower the point group too. Wavenumbers are harmonic unless they're called anharmonic, and are for each element's commonest isotope. Whether a mode shows in infrared absorption or Raman scattering isn't calculated. A light atom's force constants and own wavenumbers are with every other atom held, along its three principal axes, and aren't lines of a spectrum. Its quartiles are those of the wavenumbers among which its kinetic energy along that axis is shared once all atoms move. Inside the host's bands these are rough, since they rest mostly on the perfect crystal's force constants, and are no sharp lines. A small v is a vacancy.", "notes": ["In the search this charge was not stable in r²SCAN, so it may not occur in equilibrium.", "In the search r²SCAN preferred a somewhat different structure, so in r²SCAN this one may be metastable."], "structure_in_r²SCAN": {"shape": "One N lies 0.36 Å from a 3-fold site of O, with 1 O at 1.54 Å, 3 Hf at 2.14 to 2.95 Å and 1 Zr at 2.20 Å. One Zr lies on a 7-fold site of Hf, with 6 O at 2.03 to 2.20 Å and 1 N at 2.20 Å. Those two atoms are 2.20 Å apart. Of the host's other atoms, these have drawn apart: Hf–O from 2.14 to 3.11 Å.", "point_group": "C1", "atoms_Å": {"N#1": "0.000 0.000 0.000", "O#2": "-1.484 -0.409 -0.060", "Hf#3": "1.181 -1.603 0.788", "Zr#4": "-1.457 1.390 0.890", "Hf#5": "0.788 1.164 -1.778", "Hf#6": "-1.693 -1.558 -1.849"}, "largest_force_left_eV/Å": 0.01}, "electrons_in_r²SCAN": {"net_spin_μB": 0, "least_gap_within_one_spin_at_the_k_point_eV": 3.99, "energies_of_other_net_spins_above_it_unrelaxed_eV": {"2 μB": 3.47}}, "top_of_the_host's_phonon_bands_in_r²SCAN": "786 cm⁻¹, from the force constants of a perfect cell of 144 sites. Those lack the long-range field of the longest longitudinal optical waves, which may lie higher, or in a gap. Without that field a gap among the optical bands can also close, and a mode in it then isn't listed.", "local_modes": [{"r²SCAN_wavenumber_cm⁻¹": 801, "degeneracy": 1, "lies": "2% above the host's phonon bands, but so near them that the longest longitudinal optical waves, which the cell lacks, may reach it", "shares_of_its_kinetic_energy": {"N#1": 0.39, "O#2": 0.32}, "moves_for_a_longest_of_1": {"N#1": "0.95 -0.31 0.09", "O#2": "-0.53 -0.55 -0.37", "Zr#4": "-0.01 0.06 0.02"}, "changes_of_bonds_with_those_moves": {"N#1–O#2": 1.51, "N#1–Hf#3": -0.81, "N#1–Zr#4": 0.84, "N#1–Hf#5": -0.11, "N#1–Hf#6": 0.43}, "isotopes_in_r²SCAN": [{"change": "¹⁵N in place of ¹⁴N at N#1", "no_value": "It then mixes with other modes, or no longer counts as local."}, {"change": "¹⁸O in place of ¹⁶O at O#2", "no_value": "It then mixes with other modes, or no longer counts as local."}], "by_method_cm⁻¹": {"r²SCAN": 801, "HSE06": 861, "PBEsol": 809, "RPBE": 786}, "methods'_range_as_%_of_their_mean": 9.1}], "light_atoms_in_r²SCAN": [{"atom": "N#1", "neighbours_Å": {"O#2": 1.541, "Hf#3": 2.141, "Zr#4": 2.202, "Hf#5": 2.266, "Hf#6": 2.952}, "principal_axes": [{"axis": "-0.80 0.58 -0.19", "force_constant_eV/Å²": 24.0, "own_wavenumber_cm⁻¹": 683, "quartiles_cm⁻¹": [610, 710, 800]}, {"axis": "0.59 0.65 -0.47", "force_constant_eV/Å²": 15.8, "own_wavenumber_cm⁻¹": 553, "quartiles_cm⁻¹": [350, 580, 650]}, {"axis": "0.15 0.49 0.86", "force_constant_eV/Å²": 9.55, "own_wavenumber_cm⁻¹": 431, "quartiles_cm⁻¹": [350, 440, 490]}]}], "bonds_by_method_Å": {"N#1–O#2": {"r²SCAN": 1.541, "HSE06": 1.502, "PBEsol": 1.516, "RPBE": 1.551}}, "host_crystal": {"primitive_cell_Å": ["0.0000 5.0301 0.0000", "0.0000 0.0000 5.0588", "5.2461 0.0000 0.0000"], "supercell_matrices": {"96 sites": [[0, 0, 2], [1, 2, 0], [-2, 0, 1]]}}, "run_times": ["r²SCAN relaxation, force constants and local modes, in VASP, in the small cell (96 atoms): 2,516 s on 16 vCPUs (Intel Xeon).", "HSE06 relaxation and displacements, in VASP, in the small cell (96 atoms): 6,183 s on 32 vCPUs (AMD EPYC).", "PBEsol relaxation and displacements, in VASP, in the small cell (96 atoms): 8,247 s on 16 vCPUs (AMD EPYC).", "RPBE relaxation and displacements, in VASP, in the small cell (96 atoms): 1,057 s on 16 vCPUs (AMD EPYC).", "r²SCAN single point at another spin, in VASP, in the small cell (96 atoms): 220 s on 32 vCPUs (Intel Xeon)."]}